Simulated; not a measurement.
{"property": "segregation of a dopant, solute or vacancy to a planar fault", "host": "InSb", "host_structure": "zinc-blende", "fault": "intrinsic stacking fault on (1 1 1)", "guest": "Sn on a site of Sb, at a charge of −1", "series": ["Guests on sites of Sb at the intrinsic stacking fault on (1 1 1) in zinc-blende InSb"], "definition": "A segregation energy is that of the cell with the guest at a site, less that with it at the reference, 8.1 Å from the fault's middle. A negative one means that the fault binds the guest. The cell has a uniform background of opposite charge, and no free carriers. The record is for this charge alone, which needn't be the stable one. The fault is polar: in r²SCAN an electron's potential energy steps by +0.004 eV across it, as the height rises towards the cation face. So a negative guest lies 0.004 eV higher anywhere above the fault, until free carriers screen the step. Its energies are shifted to count from the crystal on the other side, with the repeated cell's own field taken out. Every method takes r²SCAN's step, so they agree more than they otherwise would. ", "method": "r²SCAN in VASP 6.6.1, with plane waves and PAW, in a fixed periodic cell of 120 sites, in which the faults lie 19 Å apart and the guest 16.1 Å from its images. The learned potential PET-MAD, which knows no charge, relaxed 20 starts, with the guest or its neighbours pushed off each site. r²SCAN relaxed every atom, from each ideal site, shaken and without symmetry. It took the PAW files Sb_GW, In and Sn_d, and our own optimiser moved the atoms. Any Bader charges are critic2's, on VASP's grid, and any moments are within the PAW spheres. The plane waves had a cutoff of 350 eV, with Gaussian smearing of 0.01 eV, and energies are taken to zero width. The k-mesh was 2×2×1, shifted off Γ. Each final structure was run with and without spin, unless it had closed shells and a gap of over 0.4 eV, and the lower state kept. HSE06 and PBEsol repeated the main sites as single points on r²SCAN's structures, at 350 and 350 eV. The structures were scaled by 0.996 for PBEsol, which brings the pure host to that functional's own volume. HSE06 began from r²SCAN's spin, at the one k-point (¼, ¼, ¼) and with a coarser grid for the orbitals, and its energies add r²SCAN's change from those to its own mesh and grid. There is no spin–orbit coupling, and no vibration or temperature. Neighbours are listed out to 3.47 Å, or to 1.22 times the nearest one's distance if that is more. The clean fault's and the perfect crystal's values are from smaller cells, with their own meshes and cutoffs. VASP's warning BRMIX is harmless where it comes from starting a charged cell with neutral atoms' densities.", "known_errors": "No segregation energy has been checked against a measurement. Wider or longer cells moved ten guests' energies by 0.003 eV (3%) on average, and at most by 0.019. A search with about three times the starts, and harder shakes, changed one of 32 cases drawn at random by over 0.01 eV: an interstitial H, by 0.08. None of those guests had a lone pair. Any checks and tests that are quoted were made in another program, our DFT code, on like cells. On 33 cases in semiconductors, the two programs' segregation energies differed on average by 0.005 eV (2%) in r²SCAN and 0.004 (2%) in HSE06, and at most by 0.04 of 1.5 eV.", "segregation_energy_on_the_site_nearest_the_fault's_middle_eV": {"r2SCAN": 0.019, "HSE06": 0.016, "PBEsol": 0.02}, "agreement": "The methods agree on the sign. They span 0.004, or 22% of their mean size.", "lowest_site_near_the_fault": {"height_ang": -4.28, "segregation_energy_eV": {"r2SCAN": 0.003, "HSE06": 0.001, "PBEsol": 0.003}}, "sites": [{"height_ang": -0.48, "segregation_energy_eV": {"r2SCAN": 0.019, "HSE06": 0.016, "PBEsol": 0.02}, "r2SCAN": {"without_the_guest": {"stacking": "hexagonal", "neighbours_ang": "3 In at 2.844, 1 In at 2.855"}, "neighbours_ang": "3 In at 2.779, 1 In at 2.789", "move_off_the_site_ang": 0.0, "bader_charge_e": -0.2, "gap_on_a_mesh_that_misses_the_band_edges_eV": 1.15}}, {"height_ang": 3.33, "segregation_energy_eV": {"r2SCAN": 0.008, "HSE06": 0.007, "PBEsol": 0.007}, "r2SCAN": {"without_the_guest": {"stacking": "hexagonal", "neighbours_ang": "3 In at 2.843, 1 In at 2.854"}, "neighbours_ang": "3 In at 2.777, 1 In at 2.790", "move_off_the_site_ang": 0.0, "bader_charge_e": -0.2, "gap_on_a_mesh_that_misses_the_band_edges_eV": 1.16}}, {"height_ang": -4.28, "segregation_energy_eV": {"r2SCAN": 0.003, "HSE06": 0.001, "PBEsol": 0.003}, "r2SCAN": {"without_the_guest": {"stacking": "cubic", "neighbours_ang": "4 In at 2.843"}, "neighbours_ang": "4 In at 2.778", "move_off_the_site_ang": 0.0, "bader_charge_e": -0.2, "gap_on_a_mesh_that_misses_the_band_edges_eV": 1.16}}, {"height_ang": 7.12, "segregation_energy_eV": {"r2SCAN": -0.001}, "r2SCAN": {"without_the_guest": {"stacking": "cubic", "neighbours_ang": "4 In at 2.842"}, "neighbours_ang": "4 In at 2.775", "move_off_the_site_ang": 0.0, "bader_charge_e": -0.2, "gap_on_a_mesh_that_misses_the_band_edges_eV": 1.18}}, {"height_ang": -8.07, "role": "the reference", "stands_at_eV": 0.0, "r2SCAN": {"without_the_guest": {"stacking": "cubic", "neighbours_ang": "4 In at 2.842"}, "neighbours_ang": "4 In at 2.775", "move_off_the_site_ang": 0.0, "bader_charge_e": -0.2, "gap_on_a_mesh_that_misses_the_band_edges_eV": 1.18}}], "clean_fault_r2SCAN": {"energy_mJ_per_m2": 34.8, "expansion_along_the_normal_ang": 0.02, "volume_for_each_site_ang3": 35.42}, "perfect_crystal_r2SCAN": {"space_group": "F-43m (216)", "unstrained_cell_to_which_the_indices_refer": {"a_ang": 6.566, "b_ang": 6.566, "c_ang": 6.566, "alpha": 90.0, "beta": 90.0, "gamma": 90.0}, "bulk_modulus_at_fixed_shape_and_sites_GPa": 43, "unstrained_gap_on_its_own_denser_mesh_eV": 0.0}, "structures_r2SCAN": {"about": "The atoms are those nearest the guest, in Å from it, with z along the fault's normal.", "cell_ang": [[13.928, -8.041, 0.0], [0.0, 16.083, 0.0], [0.0, 0.0, 18.974]], "at_a_height_of_-0.48_ang": ["Sn 0.000 0.000 0.000", "In 2.266 1.308 0.931", "In -2.271 1.303 0.930", "In -0.004 -2.620 0.930", "In -0.003 -0.004 -2.789", "Sb 2.337 4.011 0.012", "Sb 4.643 0.016 0.012", "Sb -2.343 4.009 0.012", "Sb 2.302 -4.036 0.012", "Sb -2.309 -4.035 0.012", "Sb -4.649 0.015 0.011", "Sb 2.306 1.329 -3.818", "Sb 2.327 1.343 3.800", "Sb -2.333 1.342 3.799", "Sb -0.004 -2.693 3.799", "Sb -2.311 1.329 -3.818", "Sb -0.003 -2.669 -3.818", "In -0.002 -0.003 4.733"], "at_the_reference": ["Sn 0.000 0.000 0.000", "In -0.001 0.001 -2.775", "In -2.269 -1.308 0.918", "In 2.267 -1.309 0.922", "In -0.001 2.619 0.921", "Sb 2.308 1.333 -3.796", "Sb -0.002 -2.667 -3.797", "Sb -2.337 -1.349 3.776", "Sb 2.335 -1.349 3.778", "Sb -2.311 1.334 -3.797", "Sb -0.001 2.698 3.778", "Sb 4.643 -0.016 0.012", "Sb 2.335 -4.014 0.012", "Sb 2.307 4.030 0.012", "Sb -2.337 -4.014 0.012", "Sb -2.309 4.029 0.012", "Sb -4.646 -0.016 0.012"]}, "run_times": ["r²SCAN relaxation of the perfect crystal, in VASP (2 atoms): 174 s on 16 vCPUs (AMD EPYC).", "r²SCAN relaxation of a fault, with single points of it and of the perfect crystal, in VASP, 2 runs (10 to 28 atoms): 151 to 492 s each on 32 vCPUs (Intel Xeon).", "a search of a guest's sites and forms on the learned potential PET-MAD (120 atoms): 71 s on 16 vCPUs (AMD EPYC).", "r²SCAN runs of the wide cell without a guest, in VASP, 2 runs (120 atoms): 456 to 1,441 s each on 32 vCPUs (AMD EPYC).", "r²SCAN relaxation and single point of a guest at one site, in VASP, 5 runs (120 atoms): 725 to 1,258 s each on 32 vCPUs (AMD EPYC, Intel Xeon).", "HSE06 single points on r²SCAN's structures, in VASP, 4 runs (120 atoms): 969 to 1,380 s each on 32 vCPUs (AMD EPYC).", "PBEsol search for the perfect crystal's volume, in VASP (2 atoms): 21 s on 16 vCPUs (Intel Xeon).", "PBEsol single points on r²SCAN's structures, in VASP, 4 runs (120 atoms): 183 to 259 s each on 32 vCPUs (AMD EPYC, Intel Xeon)."]}